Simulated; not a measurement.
{"series": "Wet etching by HF with acetic acid, with 3 further water molecules: Si–NH₂, with NH₂ or NHSiH₃ on the centre", "what_changes": "the number of NHSiH₃ groups on the centre", "about": "These values are gathered from the members' own records, and the series may have further members that aren't given here. A pair of members is compared in the methods that have both. The methods disagree on it if two put it in opposite orders, each by more than any stated margin, and it's otherwise too close to tell if one is within that margin. Signs are counted likewise. A percentage is null where the mean size is within the margin. Agreement between methods doesn't show that they're right.", "quantities": [{"quantity": "the free-energy barrier at 25 °C, in kJ/mol, as the largest rise from the separate reactants, their complex or an intermediate", "methods_and_checks": ["Each cluster is a free molecule, whose name gives the bond that breaks after a dash, or as atoms 1 and 2 of its SMILES, and one step's rate isn't a film's etch rate. The functionals' values are def2-TZVPD single points by PySCF 2.15.1, in SMD water unless another continuum is named, on B3LYP-D4's structures, which a learned potential proposed, and with B3LYP-D4's vibrations. Any CCSD(T) is Psi4 1.11's DLPNO, with MP2's correction to the basis limit and ωB97M-V's solvation. The separate reactants are the cluster alone, and the etchant with its waters, each at 1 mol/L but for water, which is pure. Every method's barrier is along the path whose top is the lowest found by ωB97M-V, though it may start from a minimum beside that path, and every method's highest free energy is on that same path, which needn't be the lowest by the other methods. These calculations missed their check against measurements. ωB97M-V's barriers are 13 kJ/mol (17%) off on average for molecules in water, and order 49 of 53 clearly different pairs rightly, but its differences are about as far off as the measured ones are large. Against films' etch rates it's 27 kJ/mol (30%) off for Si, Ge and their compounds, and 44 (54%) too low for metals' oxides. It orders only 24 of 35 clear pairs of films rightly, and wrongly makes nitride faster than silica in dilute HF, and Ge slower than Si in H₂O₂.", "The etchant's parts start together, and the cost of bringing them together from a dilute bath is left out."], "members": [{"member": "Si(NH₂)₃–NH₂", "note": "Associative. Its zero leaves out the coming together of C₂H₄O₂ and HF from a dilute bath, whose free energy is +5 kJ/mol by ωB97M-V at 1 mol/L, from three waters round each.", "ωB97M-V": 39.4, "PBE0-D3(BJ)": 41.4, "r²SCAN-D4": 38.9, "LC-ωPBE-D3(BJ)": 44.1, "ωB97M-V in C-PCM": 42.0}, {"member": "Si(NHSiH₃)₃–NH₂", "note": "Associative. Its zero leaves out the coming together of C₂H₄O₂ and HF from a dilute bath, whose free energy is +5 kJ/mol by ωB97M-V at 1 mol/L, from three waters round each.", "ωB97M-V": 23.8, "PBE0-D3(BJ)": 30.3, "r²SCAN-D4": 30.7, "LC-ωPBE-D3(BJ)": 29.0, "ωB97M-V in C-PCM": 24.3}], "agreement": {"margin": 4.0, "all methods": {"on_each_member's_sign": {"agree": 2, "disagree": 0}, "on_each_pair's_order": {"agree": 1, "disagree": 0}}, "PBE0-D3(BJ) against ωB97M-V": {"on_each_member's_sign": {"agree": 2, "disagree": 0}, "on_each_pair's_order": {"agree": 1, "disagree": 0}, "mean_difference": 4.25, "mean_absolute_difference_as_percent_of_the_mean_size": 13.4, "mean_absolute_difference_in_changes_between_members_as_percent_of_their_mean_size": 28.8}, "r²SCAN-D4 against ωB97M-V": {"on_each_member's_sign": {"agree": 2, "disagree": 0}, "on_each_pair's_order": {"agree": 1, "disagree": 0}, "mean_difference": 3.2, "mean_absolute_difference_as_percent_of_the_mean_size": 11.7, "mean_absolute_difference_in_changes_between_members_as_percent_of_their_mean_size": 47.4}, "LC-ωPBE-D3(BJ) against ωB97M-V": {"on_each_member's_sign": {"agree": 2, "disagree": 0}, "on_each_pair's_order": {"agree": 1, "disagree": 0}, "mean_difference": 4.95, "mean_absolute_difference_as_percent_of_the_mean_size": 15.7, "mean_absolute_difference_in_changes_between_members_as_percent_of_their_mean_size": 3.2}, "ωB97M-V in C-PCM against ωB97M-V": {"on_each_member's_sign": {"agree": 2, "disagree": 0}, "on_each_pair's_order": {"agree": 1, "disagree": 0}, "mean_difference": 1.55, "mean_absolute_difference_as_percent_of_the_mean_size": 4.9, "mean_absolute_difference_in_changes_between_members_as_percent_of_their_mean_size": 13.5}}}, {"quantity": "the path's highest free energy above the separate reactants at 25 °C, in kJ/mol", "methods_and_checks": ["Each cluster is a free molecule, whose name gives the bond that breaks after a dash, or as atoms 1 and 2 of its SMILES, and one step's rate isn't a film's etch rate. The functionals' values are def2-TZVPD single points by PySCF 2.15.1, in SMD water unless another continuum is named, on B3LYP-D4's structures, which a learned potential proposed, and with B3LYP-D4's vibrations. Any CCSD(T) is Psi4 1.11's DLPNO, with MP2's correction to the basis limit and ωB97M-V's solvation. The separate reactants are the cluster alone, and the etchant with its waters, each at 1 mol/L but for water, which is pure. Every method's barrier is along the path whose top is the lowest found by ωB97M-V, though it may start from a minimum beside that path, and every method's highest free energy is on that same path, which needn't be the lowest by the other methods. These calculations missed their check against measurements. ωB97M-V's barriers are 13 kJ/mol (17%) off on average for molecules in water, and order 49 of 53 clearly different pairs rightly, but its differences are about as far off as the measured ones are large. Against films' etch rates it's 27 kJ/mol (30%) off for Si, Ge and their compounds, and 44 (54%) too low for metals' oxides. It orders only 24 of 35 clear pairs of films rightly, and wrongly makes nitride faster than silica in dilute HF, and Ge slower than Si in H₂O₂.", "The etchant's parts start together, and the cost of bringing them together from a dilute bath is left out."], "members": [{"member": "Si(NH₂)₃–NH₂", "ωB97M-V": -4.4, "PBE0-D3(BJ)": -1.6, "r²SCAN-D4": -7.2, "LC-ωPBE-D3(BJ)": -4.4, "ωB97M-V in C-PCM": 11.6}, {"member": "Si(NHSiH₃)₃–NH₂", "ωB97M-V": 7.2, "PBE0-D3(BJ)": 11.6, "r²SCAN-D4": 7.0, "LC-ωPBE-D3(BJ)": 8.5, "ωB97M-V in C-PCM": 20.4}], "agreement": {"margin": 4.0, "all methods": {"on_each_member's_sign": {"agree": 1, "disagree": 1}, "on_each_pair's_order": {"agree": 1, "disagree": 0}}, "PBE0-D3(BJ) against ωB97M-V": {"on_each_member's_sign": {"agree": 1, "disagree": 0, "too_close_to_tell": 1}, "on_each_pair's_order": {"agree": 1, "disagree": 0}, "mean_difference": 3.6, "mean_absolute_difference_as_percent_of_the_mean_size": 62.1, "mean_absolute_difference_in_changes_between_members_as_percent_of_their_mean_size": 13.8}, "r²SCAN-D4 against ωB97M-V": {"on_each_member's_sign": {"agree": 2, "disagree": 0}, "on_each_pair's_order": {"agree": 1, "disagree": 0}, "mean_difference": -1.5, "mean_absolute_difference_as_percent_of_the_mean_size": 25.9, "mean_absolute_difference_in_changes_between_members_as_percent_of_their_mean_size": 22.4}, "LC-ωPBE-D3(BJ) against ωB97M-V": {"on_each_member's_sign": {"agree": 2, "disagree": 0}, "on_each_pair's_order": {"agree": 1, "disagree": 0}, "mean_difference": 0.65, "mean_absolute_difference_as_percent_of_the_mean_size": 11.2, "mean_absolute_difference_in_changes_between_members_as_percent_of_their_mean_size": 11.2}, "ωB97M-V in C-PCM against ωB97M-V": {"on_each_member's_sign": {"agree": 1, "disagree": 1}, "on_each_pair's_order": {"agree": 1, "disagree": 0}, "mean_difference": 14.6, "mean_absolute_difference_as_percent_of_the_mean_size": 251.7, "mean_absolute_difference_in_changes_between_members_as_percent_of_their_mean_size": 24.1}}}]}